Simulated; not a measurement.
{"title": "Br dissolved in Cu, between its sites and at its vacancies", "series": ["Br in elemental metals, at vacancies", "Br in elemental metals, between the sites", "Light impurities in Cu, at vacancies", "Light impurities in Cu, between the sites"], "method": "Plane-wave PAW DFT in VASP 6.6.1, in a neutral periodic cell of the ideal crystal, of fixed size, with no spin–orbit coupling. The supercells have no spin, though PBEsol tested the guest's main structures for a moment. The learned potentials PET-MAD-S 1.6 and PET-OMat-S 1.0 proposed structures and shaped the optimiser's steps, and give none of the values. r²SCAN relaxed them with quicker settings: a coarse 2×2×2 k-mesh, a smearing of 0.2 eV, a cutoff of 400 eV, and softer PAW datasets, some with fewer semicore shells. Those also gave the guest's force constants, by central differences with the host held still. Its final energies are single points at 500 eV, with the recommended or harder datasets, on a 6×6×6 mesh in the coarse mesh's density (Harris's energy), extrapolated from a smearing of 0.1 eV to none. For those each structure was given any symmetry that it had within 0.1 Å, and stretched to those datasets' lattice, which was relaxed at 800 eV. r²SCAN+rVV10, PBEsol and RPBE gave single points at those structures on the coarse mesh, stretched to each one's own lattice (for r²SCAN+rVV10 only to first order, by the pressure), and take r²SCAN's correction for the mesh and its force constants. Each relaxed its own gases and elements.", "search": "Each potential relaxed the guest from starts all over the crystal and within 2.8 Å of each vacancy, and shook the lowest forms. r²SCAN screened the unlike low ones by single points, and relaxed the likeliest. A lower form can be missed, and the guest meets no other defect or guest. Twenty random cases were searched again, harder and from another seed but with the same potentials. They gave no lower interstitial, and one trap that was 0.04 eV lower. ", "definitions": "A solution energy is that of putting one guest atom in the crystal, in the lowest form found, and is positive where that costs energy. It's static unless it has the zero-point energies, of the guest and the gas alone. At a vacancy the guest may take the empty site or lie beside it, and the removed atom joins the host. A binding energy is that gained when an interstitial guest meets a vacancy that is already there. A solubility is the guests per host atom in equilibrium with 1 bar of each named gas, for an ideal gas and guests that don't meet. Above about −2 it only says how far the guest's activity must fall for the solution to be dilute, and any compound that the guest forms with the host would cap it. Values at a temperature count the guest's own harmonic vibrations and its equivalent places, but not the host's vibrations, expansion, melting or changes of phase, which can be worth a decade or two. A relaxation volume is the defect's swelling of the crystal at a fixed shape: the rise in the cell's pressure times its volume, over the bulk modulus for an even scaling of the perfect crystal. A free crystal's can differ much where the crystal is anisotropic or its atoms shift under pressure, and a small one even in sign. The strain energy is roughly what the even swelling would release, and hasn't been taken off.", "known_errors": "We found no sound measurement for this sort of guest and host, so these values are unchecked. In tests, a still finer mesh moved solution and binding energies by up to 0.07 eV (6%) in eight cases, harder datasets at 600 eV by up to 0.04 eV (1%) in six, and a self-consistent density moved five solution energies by up to 0.03 eV (1%). Seventeen metals' vacancies were within 3% of a second program's. The fine mesh's own correction can be 0.6 eV (20 to 60%), so the other methods, which borrow it, aren't wholly independent. The cell's size wasn't tested. Relaxation volumes come from the coarse mesh, and were up to 12% off for five interstitials, and probably about 20% for copper's vacancy, though one doubtful test gave 50%.", "doubts": ["Some of these results are doubtful; see the notes after them."], "host": {"name": "Cu", "structure": "face-centred cubic", "space_group": "Fm-3m (225)", "r²SCAN lattice constants, Å": [3.574, 3.574, 3.574], "r²SCAN bulk modulus, under a uniform stretch with no relaxation, GPa": 162, "supercell": "108 sites, about 11 Å or more from their images"}, "forms": {"as an interstitial": {"solution energy, eV": {"from Br₂ gas": {"static": {"r²SCAN": 5.48, "r²SCAN+rVV10": 5.59, "PBEsol": 5.37, "RPBE": 5.08}, "with zero-point energies": {"r²SCAN": 5.51, "r²SCAN+rVV10": 5.62, "PBEsol": 5.4, "RPBE": 5.1}}, "from HBr, leaving H₂": {"static": {"r²SCAN": 6.02, "r²SCAN+rVV10": 6.12, "PBEsol": 5.9, "RPBE": 5.55}, "with zero-point energies": {"r²SCAN": 6.03, "r²SCAN+rVV10": 6.13, "PBEsol": 5.91, "RPBE": 5.57}}}, "agreement": "r²SCAN, r²SCAN+rVV10, PBEsol and RPBE put the static solution energy from Br₂ gas from 5.08 to 5.59 eV, a spread of 9% of r²SCAN's value.", "log₁₀ of the solubility in this form": {"under Br₂": {"100 °C": {"r²SCAN": -78.3, "r²SCAN+rVV10": -79.8, "PBEsol": -76.8, "RPBE": -72.7}, "400 °C": {"r²SCAN": -44.9, "r²SCAN+rVV10": -45.6, "PBEsol": -44.0, "RPBE": -41.7}, "800 °C": {"r²SCAN": -29.2, "r²SCAN+rVV10": -29.7, "PBEsol": -28.7, "RPBE": -27.2}}, "under HBr and H₂": {"100 °C": {"r²SCAN": -86.0, "r²SCAN+rVV10": -87.4, "PBEsol": -84.4, "RPBE": -79.5}, "400 °C": {"r²SCAN": -49.3, "r²SCAN+rVV10": -50.1, "PBEsol": -48.4, "RPBE": -45.7}, "800 °C": {"r²SCAN": -32.2, "r²SCAN+rVV10": -32.6, "PBEsol": -31.6, "RPBE": -29.9}}}, "r²SCAN's lowest form": {"form": "The guest lies 1.13 Å from the nearest site, which is one of Cu. Site with no atom of its own within 0.7 Å: Cu (1.1 Å from the guest). An atom of Cu (2.2 Å from the guest) lies off the sites, or shares one.", "guest's nearest atoms' distances, Å": {"Cu": [2.19, 2.29, 2.29, 2.29, 2.29, 2.58]}, "guest's Bader charge, e": -0.46, "guest's Bader volume, Å³": 15.9, "quanta of the guest's vibrations, meV": [23, 23, 29], "relaxation volume, Å³": 34.6, "strain energy of the fixed cell, eV": 0.49, "atoms around the guest (x y z from it, Å)": "Cu 2.19 0.00 0.00; Cu -0.81 -2.14 0.00; Cu -0.81 0.00 -2.14; Cu -0.81 0.00 2.14; Cu -0.81 2.14 0.00; Cu -2.58 0.00 0.00; Cu 1.19 -1.83 -1.83; Cu 1.19 -1.83 1.83; Cu 1.19 1.83 -1.83; Cu 1.19 1.83 1.83"}, "other low forms": [{"static energy over that form, eV": {"r²SCAN": 0.07, "r²SCAN+rVV10": 0.06, "PBEsol": 0.06, "RPBE": 0.06}, "in r²SCAN": {"form": "The guest lies 1.57 Å from the nearest site, which is one of Cu.", "guest's nearest atoms' distances, Å": {"Cu": [2.22, 2.22, 2.22, 2.37, 2.37, 2.37, 2.72]}, "guest's Bader charge, e": -0.46, "guest's Bader volume, Å³": 15.8, "quanta of the guest's vibrations, meV": [23, 27, 27], "relaxation volume, Å³": 34.5, "strain energy of the fixed cell, eV": 0.49, "atoms around the guest (x y z from it, Å)": "Cu 0.36 -2.17 0.36; Cu -2.17 0.36 0.36; Cu 0.36 0.36 -2.17; Cu 0.32 0.32 2.32; Cu 2.32 0.32 0.32; Cu 0.32 2.32 0.32; Cu -1.57 -1.57 -1.57; Cu -1.56 -1.56 2.09; Cu 2.09 -1.56 -1.56; Cu -1.56 2.09 -1.56; Cu 2.09 -1.56 2.09; Cu -1.56 2.09 2.09; Cu 2.09 2.09 -1.56"}}, {"static energy over that form, eV": {"r²SCAN": 0.08, "r²SCAN+rVV10": 0.08, "PBEsol": 0.09, "RPBE": 0.05}, "in r²SCAN": {"form": "The guest is on a site of Cu, 0.53 Å from its centre. Site with no atom of its own within 0.7 Å: Cu (3.0 Å from the guest). An atom of Cu (2.3 Å from the guest) lies off the sites, or shares one. An atom of Cu (3.5 Å from the guest) lies off the sites, or shares one.", "guest's nearest atoms' distances, Å": {"Cu": [2.29, 2.39, 2.41, 2.41, 2.43, 2.69, 2.69, 2.73, 2.73]}, "guest's Bader charge, e": -0.45, "guest's Bader volume, Å³": 16.6, "quanta of the guest's vibrations, meV": [17, 18, 25], "relaxation volume, Å³": 34.5, "strain energy of the fixed cell, eV": 0.49, "atoms around the guest (x y z from it, Å)": "Cu -2.23 0.00 -0.54; Cu 1.39 0.00 1.94; Cu 1.39 1.96 -0.05; Cu 1.39 -1.96 -0.05; Cu 1.40 0.00 -1.99; Cu -0.54 1.89 1.84; Cu -0.54 -1.89 1.84; Cu -0.60 1.83 -1.93; Cu -0.60 -1.83 -1.93; Cu -2.41 0.00 1.86; Cu 3.12 0.00 -0.03; Cu -2.38 2.15 0.08; Cu -2.38 -2.15 0.08"}}]}, "at a vacancy": {"lone vacancy's formation energy, eV": {"r²SCAN": 1.16, "r²SCAN+rVV10": 1.26, "PBEsol": 1.25, "RPBE": 0.95}, "solution energy, with the making of the vacancy, eV": {"from Br₂ gas": {"static": {"r²SCAN": 2.2, "r²SCAN+rVV10": 2.12, "PBEsol": 1.97, "RPBE": 2.21}, "with zero-point energies": {"r²SCAN": 2.21, "r²SCAN+rVV10": 2.13, "PBEsol": 1.98, "RPBE": 2.22}}, "from HBr, leaving H₂": {"static": {"r²SCAN": 2.74, "r²SCAN+rVV10": 2.65, "PBEsol": 2.5, "RPBE": 2.69}, "with zero-point energies": {"r²SCAN": 2.73, "r²SCAN+rVV10": 2.64, "PBEsol": 2.49, "RPBE": 2.68}}}, "binding energy, eV": {"static": {"r²SCAN": 4.44, "r²SCAN+rVV10": 4.73, "PBEsol": 4.65, "RPBE": 3.82}, "with zero-point energies": {"r²SCAN": 4.46, "r²SCAN+rVV10": 4.75, "PBEsol": 4.66, "RPBE": 3.83}}, "agreement": "r²SCAN, r²SCAN+rVV10, PBEsol and RPBE put the static binding energy from 3.82 to 4.73 eV, a spread of 20% of r²SCAN's value.", "log₁₀ of the vacancies per host atom that would trap half of the guests": {"100 °C": {"r²SCAN": -59.8, "r²SCAN+rVV10": -63.7, "PBEsol": -62.6, "RPBE": -51.2}, "400 °C": {"r²SCAN": -32.8, "r²SCAN+rVV10": -34.9, "PBEsol": -34.3, "RPBE": -27.9}, "800 °C": {"r²SCAN": -20.2, "r²SCAN+rVV10": -21.5, "PBEsol": -21.2, "RPBE": -17.2}}, "log₁₀ of the solubility in this form, with vacancies in equilibrium": {"under Br₂": {"100 °C": {"r²SCAN": -34.2, "r²SCAN+rVV10": -33.1, "PBEsol": -31.1, "RPBE": -34.3}, "400 °C": {"r²SCAN": -20.7, "r²SCAN+rVV10": -20.1, "PBEsol": -19.0, "RPBE": -20.8}, "800 °C": {"r²SCAN": -14.5, "r²SCAN+rVV10": -14.1, "PBEsol": -13.4, "RPBE": -14.5}}, "under HBr and H₂": {"100 °C": {"r²SCAN": -41.9, "r²SCAN+rVV10": -40.7, "PBEsol": -38.6, "RPBE": -41.2}, "400 °C": {"r²SCAN": -25.2, "r²SCAN+rVV10": -24.5, "PBEsol": -23.4, "RPBE": -24.8}, "800 °C": {"r²SCAN": -17.4, "r²SCAN+rVV10": -17.0, "PBEsol": -16.3, "RPBE": -17.2}}}, "in r²SCAN": {"form": "The guest is on a site of Cu, 0.0 Å from its centre.", "guest's nearest atoms' distances, Å": {"Cu": [2.65, 2.65, 2.65, 2.65, 2.65, 2.65, 2.65, 2.65, 2.65, 2.65, 2.65, 2.65]}, "guest's Bader charge, e": -0.46, "guest's Bader volume, Å³": 17.2, "quanta of the guest's vibrations, meV": [13, 13, 13], "relaxation volume, Å³": 12.6, "strain energy of the fixed cell, eV": 0.06, "atoms around the guest (x y z from it, Å)": "Cu 1.87 0.00 1.87; Cu 1.87 0.00 -1.87; Cu -1.87 0.00 1.87; Cu -1.87 0.00 -1.87; Cu 0.00 1.87 1.87; Cu 0.00 1.87 -1.87; Cu 1.87 1.87 0.00; Cu -1.87 1.87 0.00; Cu 0.00 -1.87 1.87; Cu 0.00 -1.87 -1.87; Cu 1.87 -1.87 0.00; Cu -1.87 -1.87 0.00"}}}, "notes_on_the_results": {"doubts": ["The fixed cell holds 0.49 eV of strain with the lowest interstitial, and in a larger one its energy would probably be lower by half of that or more."]}, "run_times": ["a perfect crystal, relaxed in r²SCAN in VASP, 3 runs (1 atoms): 43 to 139 s each on 32 vCPUs (AMD EPYC).", "a perfect crystal, relaxed in PBEsol in VASP, 2 runs (1 atoms): 47 to 59 s each on 32 vCPUs (AMD EPYC).", "a perfect crystal, relaxed in RPBE in VASP, 2 runs (1 atoms): 54 to 70 s each on 32 vCPUs (AMD EPYC, Intel Xeon).", "a perfect crystal, relaxed in r²SCAN+rVV10 in VASP, 2 runs (1 atoms): 77 to 83 s each on 32 vCPUs (Intel Xeon).", "a reference gas, relaxed in r²SCAN in VASP, with its vibrations, 3 runs (2 atoms): 171 to 225 s each on 16 vCPUs (AMD EPYC).", "a reference gas, relaxed in PBEsol in VASP, with its vibrations, 3 runs (2 atoms): 78 to 195 s each on 16 vCPUs (AMD EPYC).", "a reference gas, relaxed in RPBE in VASP, with its vibrations, 3 runs (2 atoms): 80 to 177 s each on 16 vCPUs (AMD EPYC).", "a reference gas, relaxed in r²SCAN+rVV10 in VASP, with its vibrations, 3 runs (2 atoms): 389 to 766 s each on 16 vCPUs (AMD EPYC).", "single points in r²SCAN and r²SCAN+rVV10 in VASP, with Bader charges by critic2, and r²SCAN's levels on the fine mesh, 9 runs (107 to 109 atoms): 1,511 to 7,240 s each on 32 vCPUs (AMD EPYC).", "a PBEsol single point in VASP, on the coarse mesh, 9 runs (107 to 109 atoms): 503 to 877 s each on 16 vCPUs (AMD EPYC, Intel Xeon).", "a RPBE single point in VASP, on the coarse mesh, 9 runs (107 to 109 atoms): 669 to 984 s each on 16 vCPUs (AMD EPYC, Intel Xeon).", "a search for forms and paths with the learned potential PET-MAD-S 1.6, which only proposes structures (109 atoms): 677 s on 8 vCPUs (Intel Xeon).", "a search for forms and paths with the learned potential PET-OMat-S 1.0, which only proposes structures (109 atoms): 509 s on 8 vCPUs (Intel Xeon).", "the choice of the next runs, with any further paths from the learned potential PET-MAD-S 1.6, 12 runs: 3 to 9 s each on 4 vCPUs (AMD EPYC, Intel Xeon).", "a r²SCAN single point in VASP, to screen a proposed structure, 38 runs (109 atoms): 468 to 1,184 s each on 16 vCPUs (AMD EPYC, Intel Xeon).", "a r²SCAN relaxation in VASP, with the guest's force constants, 6 runs (108 to 109 atoms): 1,567 to 3,594 s each on 32 vCPUs (AMD EPYC).", "a r²SCAN search for a saddle in VASP, with the guest's force constants and a descent to its ends, 7 runs (109 atoms): 1,591 to 5,485 s each on 32 vCPUs (AMD EPYC, Intel Xeon).", "a r²SCAN search for a saddle in VASP, from an elastic band, with the guest's force constants and a descent to its ends (109 atoms): 4,399 s on 32 vCPUs (AMD EPYC).", "PBEsol single points in VASP, with and without spin, 3 runs (108 to 109 atoms): 1,454 to 1,541 s each on 16 vCPUs (AMD EPYC, Intel Xeon).", "a search for single sites' forms with the learned potential PET-MAD-S 1.6, which only proposes structures (107 atoms): 219 s on 4 vCPUs (AMD EPYC).", "a search for single sites' forms with the learned potential PET-OMat-S 1.0, which only proposes structures (107 atoms): 109 s on 4 vCPUs (AMD EPYC).", "a r²SCAN relaxation in VASP (107 atoms): 879 s on 32 vCPUs (AMD EPYC).", "a search for the guest's forms at a vacancy with the learned potential PET-MAD-S 1.6, which only proposes structures (108 atoms): 345 s on 8 vCPUs (AMD EPYC).", "a search for the guest's forms at a vacancy with the learned potential PET-OMat-S 1.0, which only proposes structures (108 atoms): 136 s on 8 vCPUs (AMD EPYC)."]}